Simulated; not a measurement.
{"film": "amorphous In–Si oxide (In:Si = 14:1)", "defect": "one H in an oxygen vacancy", "series": "Single H atoms in oxygen vacancies in amorphous In–Si oxide (In:Si = 14:1), from site to site", "method": "Plane-wave PAW DFT in our DFT code, at the one k-point (¼, ¼, ¼) and at the film's own fixed lattice. r²SCAN found the structures, with the middle of a smooth cutoff at 330 eV in the searches and then at 540 eV. HSE06, DD-PBE0 and HISS are single points at those structures, at 510 eV. DD-PBE0 has 1/ε∞ = 0.252 of exact exchange, by the film's calculated ε∞, and HISS is a double range-separated hybrid. An even number of electrons was relaxed without spin, and then tested for a lower magnetic state in r²SCAN, but in the hybrids only at saddles with a narrow gap. \"HSE06, relaxed\" is no single point, but has each structure converged again in HSE06. At each charge DFT relaxed starting structures about the site, and for a full shell that stayed there a learned potential proposed more. The lowest form at the site was taken, which needn't be the lowest in the cell. Where hops were searched, it then settled, step by step, into any lower minimum that it reaches with its electrons kept, either over less than 0.2 eV or, if that minimum is no hop away, by a way no higher than its lowest hop. Values are for the settled form unless they say otherwise. Only forms with the H on metal were searched, and a hydroxyl beside trapped electrons may lie lower, as one did by 1.1 eV in r²SCAN in a cell of amorphous SnO₂. Further electrons count as the defect's if a metal within 4.2 Å of the H has a good share of them, so their trap may be a new bond beside it. Some starts at −1 moved metals, an O or the H by 1 to 3 Å to make room for one, and how fast such a form arises is unknown. The learned potential followed up only the first round of those starts, and only where that gave a new or lower form. A hop moves an O or H by over 1.5 Å to another site, or changes what an H is bonded to. It keeps any trapped electrons at every minimum and saddle on its way, and in r²SCAN has a barrier back of at least 0.15 eV. Its barrier is r²SCAN's highest saddle over the start, with no zero-point energy or correction for images. Where it has several, those within 0.1 eV of that one were tested too, and some lower ones, as where its prefactor is large. Its rate adds the waiting time over any of them that lengthens the wait by a quarter or more in some method. An untested one may still be the slowest. A rate is along that one way, and counts no time in any minimum but the start. A hop's end may fall further. A single hop may be undone, so these aren't the activation energies of diffusion. Climbing-image nudged elastic bands (NEBs) ran towards the likeliest neighbouring minima. A saddle was sought at each hump, and any that converged was relaxed down both sides, until saddles, or NEBs with no hump, joined the two ends, or a few rounds had run. The lowest hops found are given, with each sort of end in turn. Rates are from harmonic transition-state theory with quantum modes and no thermal expansion, times Skodje and Truhlar's tunnelling factor for a parabolic barrier. A prefactor is one saddle's rate divided by exp(−barrier/kT), so it includes the zero-point energy, which the barrier leaves out. Every method's rate has r²SCAN's prefactor, in which any other mode within 15 cm⁻¹ of zero counts as 15. The modes are the whole cell's, at the lower cutoff. Structures and charges are r²SCAN's. A metal counts as bonded to O and to H within 2.65 and 2.45 Å for In and 2.15 and 1.95 Å for Si. A bond to O is broken or made if it passes that by 0.15 Å on both sides. Coordinates are in Å from the O, the vacant site, the H or the middle of two H.", "film's_making": "The film is modelled by 6 cubic and periodic cells of 152 atoms, with no surface and no hydrogen of their own. They're fully oxidised (In at +3, Si at +4), so no cation dopes them, and they have no carriers. A learned potential cooled each from a melt, at 30 K/ps from 1,900 to 700 K, at no pressure. Its cations began mixed at random, and cells so small can't show whether they would separate. 1 more of this film's cells was dropped for beginning to crystallise. r²SCAN relaxed the cells to zero pressure, though a cube keeps a shear stress, mostly of 1 to 2 GPa, and aged them: it put a vacancy (neutral, and +2) or a proton at each O, or a hydride beside each metal atom, relaxed, undid that and relaxed again, and kept forms that were over 0.04 eV lower with no O–O or metal–metal bond. A wider search can still find lower ones. A sputtered or ALD film isn't made so, and its structure may differ.", "known_errors": "A random sample of defects was repeated, across some tens of amorphous oxides of In or Sn with various other cations. At the same structures, 55 r²SCAN barriers differed in VASP by 0.04 eV (root mean square; 5% of their mean). Against the RPA at the same structures, 227 barriers differed by 14% of their mean in r²SCAN, 8% in HSE06, 7% in DD-PBE0 and 18% in HISS (root mean squares). On average r²SCAN's were 7% lower, and HISS's 7% higher. The following tests are of the same methods in amorphous In–Ga–Zn oxides, and not in this film. At 34 sites r²SCAN's search was repeated with twice the effort and another seed. Of their 50 lowest barriers, 37 stayed within 0.05 eV. The rest moved by a median of 24%, and three several-fold, mostly as the defect began in another form. At the full cutoff and with opposite finite differences, 12 hops' r²SCAN prefactors moved by 0.08 of a decade (root mean square; 20%), but the harmonic approximation itself wasn't tested. Converged again in cells eight times as large, in r²SCAN at the lower cutoff, 61 barriers moved by 0.10 eV (root mean square; 12% of their mean), and most where the defect rearranges the film widely. Nine more had saddles whose filled level lay over r²SCAN's conduction edge or within 0.3 eV of it, and at least four of those ionised. Even with their electrons kept at the defect, the nine fell by 25% on average (17% in HSE06 at those structures), and two by over 75%.", "lab_check": "Nothing that this method gives for defects in this film has been checked against measurements. Against six measured amorphous oxides with Sn or Mg, HSE06's gaps were on average 31% too narrow, and HISS's and DD-PBE0's 12 and 15% off (root mean squares). What follows is of the same method in oxides of In, Ga and Zn alone. We found no measured barrier or rate that is known to be this defect's, so these values are unchecked. Models of films' anneals and transistors' drift that were built on like calculations have missed their tests against measurements.", "cell": {"atoms": "In56 Si4 O92", "side_Å": 12.57, "film's_density_g/cm³": 6.66}, "site": "cell 3, site 77 (In3), an O that was chosen at random, apart from its cell's others", "charges": [{"charge": "+1", "start": {"vacant_O_site_in_the_perfect_film": {"its_metals_(and_how_many_O_each_has)": "In at 2.07 Å (5 O), In at 2.08 Å (6 O), In at 2.16 Å (5 O)", "Bader_charge_e": -1.28, "electron's_potential_energy_over_the_mean_at_O_eV": 0.39}, "hydrogen_is": "H on metal", "hydrogen": [{"nearest_O_Å": 2.678, "its_metals": "In at 1.81 Å (4 O), In at 1.99 Å (5 O)", "Bader_charge_e": -0.43}]}, "search": "36 relaxations at neighbouring places, 19 NEBs and 25 saddles", "ionising": "It can give electrons to the conduction band, as it becomes a hydroxyl. In r²SCAN the lowest such way found has its top 1.15 eV over the start. That is only an upper bound, and has no rate, since the band lies well over its true edge at this k-point.", "hops": [{"hop": "from H on metal to a hydroxyl", "saddles_on_the_way": 1, "H_moves_Å": [1.79], "film's_change": {"furthest_move": "O by 0.69 Å", "move_over_0.5_Å": "1 O and 1 In", "bonds_broken": "1 In–O", "bonds_made": "1 In–O"}, "saddle": {"its_unstable_mode_moves_most": "H", "hydrogen": [{"nearest_O_Å": 1.39, "next_O_Å": 2.66, "between_those_O_Å": 3.15, "nearest_O's_metals": "Si at 1.64 Å (4 O), In at 2.09 Å (5 O)", "its_metals": "In at 1.95 Å (4 O)", "Bader_charge_e": 0.05}], "atoms_within_3.5_Å_of_the_moving_H_xyz": "H 0.00 0.00 0.00; O -1.20 0.60 0.36; In 1.66 0.53 -0.87; O 0.11 0.93 -2.49; Si -2.44 0.84 -0.68; In -0.93 0.75 2.42; In 1.34 -2.08 1.12; O 0.98 1.58 2.10; O -0.09 -1.17 2.59; In -0.80 -1.02 -2.65; O 1.34 2.68 -0.32; O -2.55 -0.49 -1.63; O -0.44 -3.16 0.69; Si 1.08 3.01 1.26; O -2.23 2.14 -1.62; O 1.31 -1.52 -2.85", "imaginary_wavenumber_cm⁻¹": 1248}, "end": {"hydrogen_is": "a hydroxyl", "hydrogen": [{"nearest_O_Å": 0.984, "next_O_Å": 2.57, "between_those_O_Å": 3.18, "nearest_O's_metals": "Si at 1.67 Å (4 O), In at 2.18 Å (5 O)", "Bader_charge_e": 0.55}], "trapped_electrons": {"of_the_highest_filled_level": "In with 4 O has 23% (and gains 0.80 e), In with 5 O has 10% (and gains 0.29 e)", "closest_of_those_metals": "In–In at 3.09 Å, against 3.65 in the perfect film"}}, "end_over_the_start_eV": {"r²SCAN": 0.56, "HSE06": 0.52, "DD-PBE0": 0.54, "HISS": 0.78, "HSE06, relaxed": 0.5}, "barrier_eV": {"r²SCAN": 1.13, "HSE06": 1.15, "DD-PBE0": 1.16, "HISS": 1.38, "HSE06, relaxed": 1.14}, "barrier's_range_across_methods": {"eV": 0.25, "percent_of_their_mean": 21}, "zero-point_change_eV": -0.08, "rates": {"100 °C": {"prefactor_THz": 750.0, "log10_of_the_rate_per_second": {"r²SCAN": -0.3, "HSE06": -0.6, "DD-PBE0": -0.8, "HISS": -3.7, "HSE06, relaxed": -0.5}, "range_in_decades": 3.4, "H's_rate_over_D's": 3.6}, "250 °C": {"prefactor_THz": 250.0, "log10_of_the_rate_per_second": {"r²SCAN": 3.6, "HSE06": 3.4, "DD-PBE0": 3.2, "HISS": 1.1, "HSE06, relaxed": 3.4}, "range_in_decades": 2.4, "H's_rate_over_D's": 2.1}, "400 °C": {"prefactor_THz": 160.0, "log10_of_the_rate_per_second": {"r²SCAN": 5.8, "HSE06": 5.6, "DD-PBE0": 5.5, "HISS": 3.9, "HSE06, relaxed": 5.7}, "range_in_decades": 1.9, "H's_rate_over_D's": 1.8}}}, {"hop": "from H on metal to a hydroxyl", "saddles_on_the_way": 1, "H_moves_Å": [2.6], "film's_change": {"furthest_move": "O by 0.70 Å", "move_over_0.5_Å": "1 O and 1 In", "bonds_broken": "2 In–O", "bonds_made": "2 In–O"}, "saddle": {"its_unstable_mode_moves_most": "H", "hydrogen": [{"nearest_O_Å": 1.482, "its_metals": "In at 1.79 Å (4 O), In at 2.42 Å (5 O)", "Bader_charge_e": -0.02}], "atoms_within_3.5_Å_of_the_moving_H_xyz": "H 0.00 0.00 0.00; O 1.47 -0.05 -0.22; In -1.16 1.21 -0.63; In -1.06 -1.78 1.25; O 0.40 -0.82 2.40; Si 2.28 1.06 0.64; O 1.21 2.08 1.34; O -0.06 -2.78 -0.24; In 1.86 -2.05 -0.89; O 0.41 1.91 -2.33; O -1.18 -1.12 -2.84; O -1.49 1.97 2.22; In 0.21 1.13 3.13", "imaginary_wavenumber_cm⁻¹": 1023}, "end": {"hydrogen_is": "a hydroxyl", "hydrogen": [{"nearest_O_Å": 1.014, "next_O_Å": 1.51, "between_those_O_Å": 2.53, "nearest_O's_metals": "In at 2.18 Å (5 O), In at 2.19 Å (6 O), In at 2.27 Å (5 O)", "Bader_charge_e": 0.61}], "trapped_electrons": {"of_the_highest_filled_level": "In with 4 O has 27% (and gains 0.74 e), In with 5 O has 13% (and gains 0.36 e)", "closest_of_those_metals": "In–In at 3.01 Å, against 3.65 in the perfect film"}}, "end_over_the_start_eV": {"r²SCAN": -0.09, "HSE06": -0.19, "DD-PBE0": -0.18, "HISS": 0.01, "HSE06, relaxed": -0.19}, "barrier_eV": {"r²SCAN": 1.22, "HSE06": 1.27, "DD-PBE0": 1.28, "HISS": 1.49, "HSE06, relaxed": 1.26}, "barrier's_range_across_methods": {"eV": 0.26, "percent_of_their_mean": 20}, "zero-point_change_eV": -0.07, "rates": {"100 °C": {"prefactor_THz": 750.0, "log10_of_the_rate_per_second": {"r²SCAN": -1.7, "HSE06": -2.3, "DD-PBE0": -2.4, "HISS": -5.2, "HSE06, relaxed": -2.1}, "range_in_decades": 3.6, "H's_rate_over_D's": 2.4}, "250 °C": {"prefactor_THz": 380.0, "log10_of_the_rate_per_second": {"r²SCAN": 2.8, "HSE06": 2.3, "DD-PBE0": 2.3, "HISS": 0.2, "HSE06, relaxed": 2.5}, "range_in_decades": 2.5, "H's_rate_over_D's": 1.8}, "400 °C": {"prefactor_THz": 290.0, "log10_of_the_rate_per_second": {"r²SCAN": 5.3, "HSE06": 5.0, "DD-PBE0": 4.9, "HISS": 3.3, "HSE06, relaxed": 5.1}, "range_in_decades": 2.0, "H's_rate_over_D's": 1.6}}}, {"hop": "H moves among the metals", "saddles_on_the_way": 1, "H_moves_Å": [3.45], "film's_change": {"furthest_move": "O by 2.08 Å", "move_over_0.5_Å": "5 O and 2 In", "bonds_broken": "5 In–O", "bonds_made": "10 In–O"}, "saddle": {"its_unstable_mode_moves_most": "H", "hydrogen": [{"nearest_O_Å": 2.14, "its_metals": "In at 1.65 Å (4 O)", "Bader_charge_e": -0.28}], "atoms_within_3.5_Å_of_the_moving_H_xyz": "H 0.00 0.00 0.00; In 0.16 -0.99 -1.31; O -0.86 0.24 1.94; Si -0.90 1.72 1.17; O -1.30 1.90 -0.39; O 2.08 0.29 1.10; O 2.09 -1.82 -0.55; In 0.89 -0.64 2.74; O 0.46 2.44 1.71; Si 3.02 -0.74 0.26; O -1.52 -0.65 -2.72; O -3.04 -0.97 0.04; O -0.74 -2.93 -1.28; O 1.29 -0.52 -2.99; In 2.36 2.37 0.81; O 1.08 -2.61 1.97; In -2.70 -0.76 2.04", "imaginary_wavenumber_cm⁻¹": 265}, "end": {"hydrogen_is": "H on metal", "hydrogen": [{"nearest_O_Å": 2.499, "its_metals": "In at 1.78 Å (4 O)", "Bader_charge_e": -0.41}]}, "end_over_the_start_eV": {"r²SCAN": 1.22, "HSE06": 1.3, "DD-PBE0": 1.3, "HISS": 1.45, "HSE06, relaxed": 1.3}, "barrier_eV": {"r²SCAN": 1.48, "HSE06": 1.49, "DD-PBE0": 1.5, "HISS": 1.59, "HSE06, relaxed": 1.51}, "barrier's_range_across_methods": {"eV": 0.11, "percent_of_their_mean": 7}, "zero-point_change_eV": -0.02, "rates": {"100 °C": {"prefactor_THz": 4.3, "log10_of_the_rate_per_second": {"r²SCAN": -7.4, "HSE06": -7.5, "DD-PBE0": -7.6, "HISS": -8.8, "HSE06, relaxed": -7.7}, "range_in_decades": 1.5, "H's_rate_over_D's": 1.1}, "250 °C": {"prefactor_THz": 4.5, "log10_of_the_rate_per_second": {"r²SCAN": -1.6, "HSE06": -1.7, "DD-PBE0": -1.8, "HISS": -2.7, "HSE06, relaxed": -1.9}, "range_in_decades": 1.0, "H's_rate_over_D's": 1.2}, "400 °C": {"prefactor_THz": 4.6, "log10_of_the_rate_per_second": {"r²SCAN": 1.6, "HSE06": 1.5, "DD-PBE0": 1.4, "HISS": 0.8, "HSE06, relaxed": 1.4}, "range_in_decades": 0.8, "H's_rate_over_D's": 1.2}}}]}], "note_on_the_runs": "A run of rough relaxations has up to four, with the time of all and the steps of the longest.", "run_times": ["rough r²SCAN relaxations of a search, in our DFT code, 9 runs (152 atoms): 356 to 1,855 s each on 4 vCPUs (AMD EPYC, Intel Xeon).", "rough r²SCAN bands, with their saddles and descents, in our DFT code, 19 runs (152 atoms): 226 to 6,992 s each on 4 vCPUs (AMD EPYC, Intel Xeon).", "r²SCAN saddle search and single point, in our DFT code, 4 runs (152 atoms): 207 to 591 s each on 8 vCPUs (AMD EPYC, Intel Xeon).", "single points in HSE06, DD-PBE0, HISS, with the search for lower states, in our DFT code, 6 runs (152 atoms): 567 to 2,254 s each on 16 vCPUs (AMD EPYC, Intel Xeon).", "HSE06 saddle search and single point, in our DFT code, 3 runs (152 atoms): 595 to 758 s each on 16 vCPUs (AMD EPYC).", "r²SCAN relaxation and single point, in our DFT code, 3 runs (152 atoms): 245 to 488 s each on 8 vCPUs (Intel Xeon).", "HSE06 relaxation and single point, in our DFT code, 3 runs (152 atoms): 327 to 595 s each on 16 vCPUs (AMD EPYC).", "the whole cell's rough r²SCAN force constants, by finite differences, in our DFT code, 4 runs (152 atoms): 132 to 173 s each on one H100."]}